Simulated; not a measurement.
{"title": "Ordered monolayers of R–SiMe₂(NMe₂) (R = octadecyl) on 4H-SiC(0001), with one OH on each top Si atom", "method": "Plane-wave PAW DFT in VASP 6.6.1, at 0 K with no vibrations. rev-vdW-DF2 relaxed the structures, and r²SCAN+rVV10, optB88-vdW and BEEF-vdW are single points on those. The three vdW-DFs use VASP's recommended PAW datasets at 500 eV, and r²SCAN+rVV10 harder ones at 600 eV. The single points have real-space projectors, a dipole correction and on a metal a finer mesh of k-points than the relaxations. Smearing is Gaussian, of 0.15 eV on a metal and otherwise 0.03, and energies are extrapolated to none. At each density, rigid molecules with extended chains were packed from random starts, the learned potential PET-MAD-S with D3 relaxed and varied the best of those, and DFT relaxed the lowest few. The free molecule is the lowest of up to four conformers, with its chain extended.", "known_errors": "This kind of calculation missed our marks against measured monolayers, each of which was compared at its measured density, or else at the one with the lowest energy per molecule. For 33 layers the change of work function was off by 0.5 to 0.6 eV (69 to 87%, by the functional), mostly too negative, which is about as poor as guessing one value. Only 8 of those were measured from a clean face, and there rev-vdW-DF2 was off by 0.4 eV (56%). The tilts of 22 were off by 23° (109%), mostly too large. The thicknesses of 13 were off by 18%, and the densities of 18 by 19%, both mostly too small. The energies are unchecked. A second, harder search of 55 random layers found a packing over 0.1 eV lower for 3 of them, by up to 0.3 eV (16%). It moved their changes of work function, which depend strongly on the packing, by about 0.14 eV (12%) on average, and by up to 1.6 eV. Finer k-points moved 16 layers' energies by at most 0.02 eV (0.3% on average). The layer is a perfect crystal with at most three molecules in its cell, on a flat face. So small a cell can space the heads unevenly, which overstates a layer's crowding. A real layer has disordered chains, domains and pinholes, and may rebuild the face, as thiolates do on Cu, Ag and Au by binding adatoms. The search started from the stated form of the head, with acidic protons free to move, so another form may be lower. No barrier to forming the layer, or to its falling apart, was calculated. The energies leave out the entropy that a gas loses on binding, and any solvent, so they don't by themselves say which density forms. ", "face": {"name": "4H-SiC(0001), with one OH on each top Si atom", "made": "The slab was cut from the bulk crystal, with 4 bilayers and an H-capped back. The lowest bilayer and its H are held. The best arrangements from annealing with the learned potential PET-MAD-S were at most 0.01 eV lower in DFT. It keeps the lattice constants of r²SCAN+rVV10, and was relaxed again in each layer's own cell.", "reference": "In some cells the clean face takes another form, which in rev-vdW-DF2 lowers its energy by 0.17 eV per nm², and changes its work function by +0.25 eV. The energies and changes of work function all count from that form, whose gain per area and vacuum level are from runs in one such cell.", "caveat": "The full, ordered layer is an idealised ending. It ends on a hexagonally stacked bilayer, which is one of this polytype's two sorts of terrace."}, "molecule": {"formula": "C₂₂H₄₉NSi", "smiles": "CN(C)[Si](C)(C)CCCCCCCCCCCCCCCCCC", "R": "octadecyl"}, "equation": "O–H* + R–SiMe₂(NMe₂) → O–SiMe₂R* + HNMe₂", "notation": "* marks what is on the face, and a negative energy is downhill from the clean face and the gas. A tilt is from the face's normal, and the thickness runs from the clean face's highest atom to each molecule's highest, both other than H, and is averaged over the cell's molecules. The change of work function is that of the vacuum level over the face, against that under the slab. It leaves out band bending.", "layers": [{"molecules_per_nm²": 3.05, "area_per_molecule_Å²": 32.8, "molecules_in_the_cell": 1, "k_points": "3×3", "energy_of_the_equation_per_molecule_eV": {"rev-vdW-DF2": -1.36, "r²SCAN+rVV10": -1.39, "optB88-vdW": -2.07, "BEEF-vdW": -1.0}, "energy_per_area_in_rev-vdW-DF2_eV_per_nm²": -4.2, "change_of_work_function_eV": {"rev-vdW-DF2": -0.44, "r²SCAN+rVV10": -0.41, "optB88-vdW": -0.43, "BEEF-vdW": -0.41}, "tilt_of_each_tail_degrees": [53], "thickness_Å": 16.5, "gauche_bonds_within_the_cell's_tails": 0, "each_molecule's_bonds_to_the_face_Å": ["Si–O 1.68"], "packings_relaxed_with_the_potential": 80, "DFT's_other_packings_above_it_eV_per_molecule": [0.01, 0.03]}, {"molecules_per_nm²": 2.44, "area_per_molecule_Å²": 40.9, "molecules_in_the_cell": 1, "k_points": "2×3", "energy_of_the_equation_per_molecule_eV": {"rev-vdW-DF2": -1.33, "r²SCAN+rVV10": -1.44, "optB88-vdW": -2.06, "BEEF-vdW": -0.87}, "energy_per_area_in_rev-vdW-DF2_eV_per_nm²": -3.2, "change_of_work_function_eV": {"rev-vdW-DF2": -0.45, "r²SCAN+rVV10": -0.43, "optB88-vdW": -0.45, "BEEF-vdW": -0.44}, "tilt_of_each_tail_degrees": [63], "thickness_Å": 13.1, "gauche_bonds_within_the_cell's_tails": 0, "each_molecule's_bonds_to_the_face_Å": ["Si–O 1.68"], "packings_relaxed_with_the_potential": 80, "DFT's_other_packings_above_it_eV_per_molecule": [0.02, 0.1]}, {"molecules_per_nm²": 2.04, "area_per_molecule_Å²": 49.1, "molecules_in_the_cell": 1, "k_points": "2×3", "energy_of_the_equation_per_molecule_eV": {"rev-vdW-DF2": -1.47, "r²SCAN+rVV10": -1.55, "optB88-vdW": -2.17, "BEEF-vdW": -1.19}, "energy_per_area_in_rev-vdW-DF2_eV_per_nm²": -3.0, "change_of_work_function_eV": {"rev-vdW-DF2": -0.28, "r²SCAN+rVV10": -0.26, "optB88-vdW": -0.27, "BEEF-vdW": -0.26}, "tilt_of_each_tail_degrees": [66], "thickness_Å": 11.3, "gauche_bonds_within_the_cell's_tails": 0, "each_molecule's_bonds_to_the_face_Å": ["Si–O 1.68"], "packings_relaxed_with_the_potential": 80, "DFT's_other_packings_above_it_eV_per_molecule": [0.01, 0.23]}], "between_the_densities": {"molecules_per_nm²_with_the_lowest_energy_per_molecule": {"rev-vdW-DF2": 2.04, "r²SCAN+rVV10": 2.04, "optB88-vdW": 2.04, "BEEF-vdW": 2.04}, "one_density_is_within_0.05_eV_of_the_lowest_in_every_method": true, "energy_of_each_added_molecule_eV": {"from 2.04 to 2.44 per nm²": {"rev-vdW-DF2": -0.6, "r²SCAN+rVV10": -0.9, "optB88-vdW": -1.5, "BEEF-vdW": 0.7}, "from 2.44 to 3.05 per nm²": {"rev-vdW-DF2": -1.5, "r²SCAN+rVV10": -1.2, "optB88-vdW": -2.1, "BEEF-vdW": -1.6}}, "note": "An added molecule's energy is a small difference between two layers, which magnifies their errors several times."}, "structure_of_one_layer": {"molecules_per_nm²": 2.44, "cell_Å": [[-5.326, -6.15, 0.0], [2.663, -4.612, 0.0], [0.0, 0.0, 60.0]], "atoms_Å": ["C -2.66 -7.69 2.10 held", "H -2.66 -7.69 1.00 held", "Si -1.78 -6.15 2.73 held", "C -1.78 -6.15 4.62", "Si -2.66 -7.69 5.26", "C -2.66 -7.69 7.15", "Si -0.89 -7.69 7.80", "C -0.89 -7.68 9.70", "Si -2.65 -7.69 10.40", "O -2.58 -7.68 12.05", "C 0.00 -6.15 2.10 held", "H 0.00 -6.15 1.00 held", "Si 0.89 -4.61 2.73 held", "C 0.89 -4.61 4.62", "Si -0.00 -6.15 5.26", "C -0.00 -6.15 7.15", "Si -0.89 -1.54 7.78", "C -0.88 -1.54 9.67", "Si 0.02 -6.14 10.28", "O 0.21 -6.11 11.94", "H -0.57 -5.79 12.43", "C -2.66 -4.61 2.10 held", "H -2.66 -4.61 1.00 held", "Si -1.78 -3.08 2.73 held", "C -1.78 -3.08 4.62", "Si -2.67 -4.61 5.26", "C -2.67 -4.62 7.16", "Si -0.89 -4.61 7.78", "C -0.88 -4.61 9.67", "Si -2.65 -4.61 10.28", "O -2.57 -4.65 11.95", "H -3.41 -4.95 12.35", "C 0.00 -3.08 2.10 held", "H 0.00 -3.07 1.00 held", "Si 0.89 -1.54 2.73 held", "C 0.89 -1.54 4.62", "Si 0.00 -3.08 5.26", "C 0.00 -3.08 7.14", "Si 1.78 -3.07 7.80", "C -3.54 -9.21 9.70", "Si 0.00 -3.07 10.29", "O 0.06 -3.11 11.95", "H -0.76 -2.81 12.39", "C 0.00 -0.00 2.10 held", "H 0.00 0.00 1.00 held", "Si -1.78 -9.22 2.73 held", "C -1.78 -9.22 4.62", "Si 0.00 0.00 5.26", "C 0.00 0.00 7.15", "Si -3.55 -6.16 7.80", "C -3.54 -6.16 9.71", "Si -5.32 -6.14 10.29", "O -5.26 -6.06 11.95", "H 1.85 -4.32 12.34", "Si -2.64 -7.73 13.73", "C -1.76 -9.16 14.53", "C -4.38 -7.91 14.42", "C -1.60 -6.31 14.44", "C -1.77 -5.95 15.93", "C -1.09 -4.61 16.21", "C -1.43 -3.90 17.52", "C -0.80 -2.50 17.53", "C -1.12 -1.61 18.73", "C -0.44 -0.24 18.60", "C -0.73 0.70 19.76", "C -0.03 2.05 19.65", "C -0.34 2.99 20.81", "C 0.37 4.34 20.72", "C 0.05 5.26 21.90", "C 0.76 6.61 21.82", "C 0.47 7.53 23.00", "C 1.20 8.88 22.89", "C 0.95 9.83 24.06", "C 1.69 11.16 23.89", "C 1.47 12.13 25.05", "H -0.67 -9.08 14.42", "H -2.09 -10.16 14.25", "H -1.98 -9.04 15.61", "H -5.17 -7.43 13.83", "H -4.40 -7.50 15.44", "H -4.60 -8.98 14.49", "H -1.72 -5.39 13.85", "H -0.54 -6.63 14.29", "H -2.84 -5.87 16.19", "H -1.35 -6.74 16.57", "H 0.01 -4.73 16.13", "H -1.36 -3.91 15.39", "H -2.53 -3.81 17.62", "H -1.08 -4.48 18.39", "H -1.12 -1.97 16.61", "H 0.30 -2.61 17.44", "H -2.21 -1.48 18.82", "H -0.79 -2.10 19.66", "H 0.65 -0.39 18.51", "H -0.76 0.23 17.65", "H -0.43 0.22 20.71", "H -1.83 0.86 19.84", "H -0.32 2.54 18.69", "H 1.06 1.89 19.58", "H -0.05 2.49 21.76", "H -1.43 3.15 20.87", "H 1.46 4.18 20.67", "H 0.08 4.84 19.78", "H 0.32 4.75 22.85", "H -1.04 5.43 21.95", "H 0.48 7.11 20.88", "H 1.86 6.44 21.75", "H -0.62 7.71 23.08", "H 0.77 7.03 23.95", "H 2.29 8.70 22.79", "H 0.89 9.37 21.95", "H -0.14 10.02 24.15", "H 1.25 9.35 25.00", "H 1.37 11.63 22.95", "H 2.77 10.96 23.78", "H 1.99 13.09 24.88", "H 1.84 11.71 26.00", "H 0.39 12.36 25.18"]}, "run_times": ["rev-vdW-DF2 relaxation of a molecule in VASP, with the learned potential PET-MAD-S choosing the steps, 4 runs (73 atoms): 922 to 1,133 s each on 32 vCPUs (AMD EPYC, Intel Xeon).", "single points of a molecule in VASP, in rev-vdW-DF2, optB88-vdW, BEEF-vdW (73 atoms): 814 s on 32 vCPUs (AMD EPYC).", "single points of a molecule in VASP, in r²SCAN+rVV10 (73 atoms): 543 s on 32 vCPUs (AMD EPYC).", "rev-vdW-DF2 relaxation of a molecule in VASP, with the learned potential PET-MAD-S choosing the steps (10 atoms): 458 s on 8 vCPUs (AMD EPYC).", "single points of a molecule in VASP, in rev-vdW-DF2, optB88-vdW, BEEF-vdW (10 atoms): 708 s on 8 vCPUs (AMD EPYC).", "single points of a molecule in VASP, in r²SCAN+rVV10 (10 atoms): 599 s on 8 vCPUs (AMD EPYC).", "search over packings with the learned potential PET-MAD-S and D3, 3 runs (107 to 129 atoms): 1,036 to 1,312 s each on 16 vCPUs (AMD EPYC).", "rev-vdW-DF2 relaxation in VASP, with the learned potential PET-MAD-S choosing the steps, 14 runs (55 to 129 atoms): 275 to 768 s each on 32 vCPUs (AMD EPYC, Intel Xeon).", "rev-vdW-DF2 relaxation in VASP, with the learned potential PET-MAD-S choosing the steps, 2 runs (44 atoms): 549 to 788 s each on 16 vCPUs (AMD EPYC).", "single points in VASP, in rev-vdW-DF2, optB88-vdW, BEEF-vdW, 5 runs (55 to 129 atoms): 330 to 644 s each on 32 vCPUs (AMD EPYC, Intel Xeon).", "single points in VASP, in r²SCAN+rVV10, 6 runs (44 to 129 atoms): 362 to 873 s each on 32 vCPUs (AMD EPYC, Intel Xeon).", "single points in VASP, in rev-vdW-DF2, with spin, 3 runs (107 to 129 atoms): 408 to 583 s each on 32 vCPUs (AMD EPYC, Intel Xeon).", "single points in VASP, in rev-vdW-DF2, optB88-vdW, BEEF-vdW (44 atoms): 650 s on 16 vCPUs (AMD EPYC)."]}